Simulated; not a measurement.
{"formula": "La2Ni7P4", "space_group": "Pmn2_1", "property": "plasma frequency and Fermi velocity", "method": {"name": "r²SCAN", "program": "The DFT code and BoltzTraP2 26.3.1", "known_error": "In our tests on 28 metals, its plasma frequencies missed the measured ones by 13% in the median and were mostly too high, most of all in the magnets Fe and FeSn, at 1.7 and 2.6 times the measured."}, "notes": ["BoltzTraP2 interpolated the bands from 690 irreducible k-points. The sums over the Fermi surface are at 300 K, without spin–orbit coupling. The plasma frequency is Drude's, unscreened. All electrons are taken to have one mean free path λ, which isn't calculated. Correlations that make electrons heavier are left out."], "values": {"plasma_frequency_eV": 1.84, "rms_fermi_velocity_1e5_m_per_s": 1.91, "resistivity_times_mean_free_path_1e-16_ohm_m2": 30.2, "lowest_plasma_frequency_eV": 1.32, "highest_plasma_frequency_eV": 2.37, "resistivity_times_mean_free_path_along_best_axis_1e-16_ohm_m2": 18.3, "resistivity_times_mean_free_path_along_worst_axis_1e-16_ohm_m2": 55.1}, "structure": {"cell": {"a": 3.73, "b": 9.28, "c": 10.845}, "sites": [["La", "2a", 0, 0.0794, 0], ["La", "2a", 0, 0.4246, 0.1973], ["Ni", "2a", 0, 0.0721, 0.6927], ["Ni", "2a", 0, 0.0839, 0.3109], ["Ni", "2a", 0, 0.3183, 0.77], ["Ni", "2a", 0, 0.4103, 0.5102], ["Ni", "2a", 0, 0.6502, 0.4221], ["Ni", "2a", 0, 0.7318, 0.8916], ["Ni", "2a", 0, 0.7488, 0.1125], ["P", "2a", 0, 0.1773, 0.5042], ["P", "2a", 0, 0.4869, 0.9161], ["P", "2a", 0, 0.8352, 0.7101], ["P", "2a", 0, 0.8363, 0.2952]], "relaxed_in": "r²SCAN", "starting_structure": "a guess, made by putting other elements into another crystal's structure, and relaxing or resizing it with learned potentials"}, "ground_state": {"method": "r²SCAN", "program": "dft", "energy_above_hull_meV_per_atom": 8, "magnetic_order": "none"}, "notes_on_the_results": {"notes": ["The plasma frequency is 2.37 eV along a, 1.66 along c and 1.32 along b, with a root mean square of 1.84. On their own k-mesh, these sums have 0.51 states per eV and atom at the Fermi level.", "The resistivity times λ is 18.3 × 10⁻¹⁶ Ω m² along a, 37.6 along c and 55.1 along b, with a harmonic mean of 30.2."]}, "run_times": {"this_property": ["r²SCAN single point with band energies, 8 runs (26 atoms, 126 k-points): from 50 s (bands at 50 k-points) to 4.2 min (bands at 320 k-points) on 16 vCPUs, summing to 17 min.", "BoltzTraP2, band interpolation and Boltzmann transport, 4 runs (26 atoms, 13 bands): from 3 s (252 irreducible k-points) to 7 s (690 irreducible k-points) on 4 vCPUs (Intel Xeon), summing to 18 s.", "Together these used 4.5 vCPU-hours."]}}